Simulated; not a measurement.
{"formula": "Ag2NiRhO4", "space_group": "P2/m", "property": "magnetic ground state among collinear orders", "method": {"name": "r²SCAN", "program": "dft", "known_error": "On oxides and halides that come out as metals without a U in our tests, it told rightly whether a magnet has a net moment or is an antiferromagnet in 25 of 44, and gave moments to 32 of 38 that have no magnetic order. Its competing phases and elements may have used any of our builds. Put on one zero, their energies agreed within 0.13 meV per atom in nine of ten, but about one magnetic run in fifty ended in another state."}, "notes": ["The moments are spins alone, and a site's is that within a sphere whose radius is about 0.4 of its atom's shortest bond.", "A label such as O1 counts that element's sites, in the structure's order.", "The polarisation is averaged over about 0.1 eV.", "Without a U, r²SCAN can turn an insulating oxide or halide with moments into a metal.", "r²SCAN can give a metal moments that are too large, or that the real one lacks, and can choose the wrong order."], "caution": "Some of these results are doubtful; see the notes after them.", "values": {"magnetic_order": "ferromagnetic", "kind_of_order_is_decided_in_this_method": true, "net_moment_μB_per_formula_unit": 1.0, "magnetisation_T": 0.12, "site_moments_μB": {"Ni": 1.21, "Rh": -0.17, "O1": -0.03}, "spin_polarisation_at_fermi_level_percent": 100, "whole_band_gap_of_the_insulating_spin_eV": 1.24, "list_of_orders": [{"order": "parallel spins", "energy_meV_per_magnetic_atom": 0}, {"order": "spins opposed in none of the Ni–Ni pairs at 2.99 Å, none at 5.23 Å and all at 6.41 Å", "energy_meV_per_magnetic_atom": 12.0}, {"order": "spins opposed in all of the Ni–Ni pairs at 2.99 Å, all at 5.23 Å and all at 6.41 Å", "energy_meV_per_magnetic_atom": 33}, {"order": "spins opposed in half of the Ni–Ni pairs at 2.99 Å, half at 5.23 Å and all at 6.41 Å", "energy_meV_per_magnetic_atom": 38}]}, "structure": {"cell": {"a": 5.229, "b": 2.994, "c": 6.409, "beta": 105.25}, "sites": [["Ag", "1a", 0, 0, 0], ["Ag", "1e", 0.5, 0.5, 0], ["Ni", "1f", 0, 0.5, 0.5], ["Rh", "1g", 0.5, 0, 0.5], ["O", "2m", 0.1117, 0, 0.3428], ["O", "2n", 0.3875, 0.5, 0.6661]], "relaxed_in": "r²SCAN", "starting_structure": "a guess, made by putting other elements into another crystal's structure, and relaxing or resizing it with learned potentials"}, "ground_state": {"method": "r²SCAN", "program": "dft", "energy_above_hull_meV_per_atom": 0}, "notes_on_the_results": {"notes": ["By their coarse meshes of k-points, the list's energies can be several meV off.", "This is the lowest state found from 14 collinear starts. The list's distances and energies, per Ni, are from rougher runs with fewer k-points, on the structure relaxed from parallel spins. With the two compared states relaxed and with the full k-points, the best other state lies 11.6 meV per Ni higher. The list leaves out further states, from +39 up.", "It is a half-metal, with its gap in the minority spin."]}}